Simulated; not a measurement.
{"material": "P-42₁m AgYTe₂(100) on Immm RbO(011)", "family": "junctions of semiconductors and insulators", "design": {"substrate": "RbO", "film": "AgYTe2", "fit": 1}, "method": "One abrupt interface between two stoichiometric slabs in vacuum, at 0 K, with the film strained to the substrate. Indices are on the axes of each space group's standard setting. Each crystal was relaxed beforehand in r²SCAN+rVV10 in VASP. The learned potential PET-MAD ranked its faces and endings, and with D3 chose the arrangement, and but for magnetic metals and some other magnets set the film's thinning and inner displacements and each slab's far face, which DFT holds as they are. r²SCAN+rVV10 in our DFT code (PAW, 480 eV, dipole correction) relaxed up to 6 Å on each side of the interface, and the same atoms of each slab alone, for up to three pairs of endings. The values are those of the pair with the highest work of separation less the cost of its two cuts, which is the potential's less what the bare slabs gain in DFT. Band edges are those of the unstrained bulk crystals in HSE06, plus any spin–orbit shift from r²SCAN in VASP, lined up by the atoms' potentials in each slab's middle, and followed to the interface along any field there.", "check_against_measurements": {"summary": "The valence offsets were compared with published measurements on 103 pairs, whatever face was measured, and the conduction offsets on 40, many of them derived from measured gaps. They were 0.91 and 0.93 eV off (root mean square). Half of the valence offsets were within 0.38 eV, but 19 missed by over 1 eV, and the worst by 3.9 eV. Sorted afterwards, those with a face that is said to be made neutral by a partly filled plane, or with a warning of a field, did no better than predicting no change, and those with a gap of over 6 eV were about 1.2 eV off. The work and the dipole are unchecked. About a fifth of the library was added after this comparison: most of its magnets, ordered alloys and semimetals, every crystal of over 24 atoms, and those with Pr, Nd or a noble gas.", "properties": {"valence offset": {"bar": "missed, with a mean error in a change of 0.92 eV, against a bar of 0.35 and 1.76 for predicting no change", "least_change_taken_as_resolved": "0.95 eV"}, "conduction offset": {"bar": "missed, with a mean error in a change of 0.70 eV, against a bar of 0.35 and 1.42 for predicting no change", "least_change_taken_as_resolved": "0.95 eV"}}}, "known_limit": "Our DFT code often warns that a k-mesh, which is shifted off Γ, lacks the crystal's symmetry. For 107 bulk crystals with that warning, the HSE06 gaps were within 0.1 eV of VASP's. Its effect on the slabs is untested.", "warnings": ["Nothing tests how far the two crystals would react in time, or whether this interface could be grown. Other faces, endings or oxygen contents can give very different values."], "caution": "Some of these results are doubtful; see the notes after them.", "substrate": {"formula": "RbO", "space_group": "Immm", "lattice_lengths_A": [4.14, 5.951, 7.025], "face": "(011)", "cells_in_the_ending": 1, "outer_planes_before_relaxing": "Rb, O at 0.5 Å, O at 1.7 Å, Rb at 2.2 Å", "on_the_relaxed_bare_face": "each element's outermost atom lies at a depth of 0.0 Å for Rb and 0.6 Å for O", "hse06_gap_eV": 3.5, "r2scan_rvv10_gap_without_spin_orbit_coupling_eV": 2.21, "spin_orbit_coupling_included": true, "bare_ionisation_energy_eV": 2.62, "bare_electron_affinity_eV": -0.87}, "film": {"formula": "AgYTe2", "space_group": "P-42_1m", "lattice_lengths_A": [7.124, 7.124, 4.634], "face": "(100)", "cells_in_the_ending": 1, "outer_planes_before_relaxing": "Te, AgY at 1.4 Å, Te at 2.9 Å", "on_the_relaxed_bare_face": "each element's outermost atom lies at a depth of 0.0 Å for Te, 1.6 Å for Y and 2.1 Å for Ag", "note": "The lattice lengths are the unstrained crystal's, and the bare levels the strained film's.", "hse06_gap_eV": 1.44, "r2scan_rvv10_gap_without_spin_orbit_coupling_eV": 1.08, "spin_orbit_coupling_included": true, "bare_ionisation_energy_eV": 5.86, "bare_electron_affinity_eV": 4.42}, "fit": "4 cells of AgYTe₂(100) on 7 of RbO(011), with [001] along [01-1], in 133.4 Å² and 224 atoms; the film is strained by +1.7% and −0.7% in the plane and −0.2% along its normal", "values": {"valence_offset_eV": -0.5, "conduction_offset_eV": -2.56, "work_of_separation_J_per_m2": 0.28, "shortest_distance_across_A": 3.68, "interface_dipole_eV": 2.73, "alignment": "staggered (type II), with the lower conduction edge in AgYTe₂ and the higher valence edge in RbO"}, "standard_errors": {"valence_offset_eV": 0.2, "conduction_offset_eV": 0.2, "interface_dipole_eV": 0.2}, "definitions": {"valence_offset_eV": "The film's valence edge less the substrate's.", "conduction_offset_eV": "The film's conduction edge less the substrate's.", "work_of_separation_J_per_m2": "The energy to part the interface into two relaxed slabs, with the film still strained.", "shortest_distance_across_A": "The shortest distance between an atom of the substrate and one of the film.", "interface_dipole_eV": "How far joining raises the film's levels against the substrate's, from where a common vacuum level puts them.", "standard_errors": "Rough allowances for tied endings, a field in a slab, charge in r²SCAN's bands or a semimetal's gap on the k-mesh. They aren't statistical, and leave out the method's own error."}, "search": ["the learned potential PET-MAD, with D3's dispersion, relaxed 32 placings, and has a work of separation of 0.44 J/m² for this one", "RbO ends, before relaxing and in one cell of its face, in Rb, O at 0.5 Å, O at 1.7 Å, Rb at 2.2 Å", "AgYTe₂ ends, before relaxing and in one cell of its face, in Te, AgY at 1.4 Å, Te at 2.9 Å"], "other_endings": [], "bonding": "shortest distance across 3.68 Å (Te–Rb, the film's atom first); contacts within 1.17 times their covalent radii and 0.7 Å of both atoms' shortest: Te–Rb 6.0 per nm² at 3.68–4.12 Å, Y–Rb 0.7 per nm² at 4.73 Å", "structure": {"cell_A": [[0.0, 9.207, 0.0], [-14.49, -4.603, 0.0], [0.0, 0.0, 57.6]], "symbols": "Rb O O Rb Rb O O Rb Rb O O Rb Rb O O Rb Rb O O Rb Rb O O Rb Rb O O Rb Rb O O Rb Rb O O Rb Rb O O Rb Rb O O Rb Rb O O Rb Rb O O Rb Rb O O Rb Rb O O Rb Rb O O Rb Rb O O Rb Rb O O Rb Rb O O Rb Rb O O Rb Rb O O Rb Rb O O Rb Rb O O Rb Rb O O Rb Rb O O Rb Rb O O Rb Rb O O Rb Rb O O Rb Te Ag Y Te Te Ag Y Te Te Ag Y Te Te Ag Y Te Te Ag Y Te Te Ag Y Te Te Ag Y Te Te Ag Y Te Te Ag Y Te Te Ag Y Te Te Ag Y Te Te Ag Y Te Te Ag Y Te Te Ag Y Te Te Ag Y Te Te Ag Y Te Te Ag Y Te Te Ag Y Te Te Ag Y Te Te Ag Y Te Te Ag Y Te Te Ag Y Te Te Ag Y Te Te Ag Y Te Te Ag Y Te Te Ag Y Te Te Ag Y Te Te Ag Y Te", "substrate_atoms": 112, "positions_from_the_learned_potential_A": [[-12.43, 1.63, 7.0], [-12.44, 4.46, 7.56], [-10.37, 0.84, 8.71], [-10.36, 3.65, 9.25], [-10.35, 0.91, 11.57], [-10.35, 3.7, 12.11], [-12.42, 0.08, 13.26], [-12.42, 2.88, 13.8], [-12.42, 0.15, 16.11], [-12.42, 2.95, 16.65], [-12.42, 3.93, 17.8], [-10.35, 2.14, 18.39], [-12.4, 4.0, 20.72], [-10.36, 2.16, 21.22], [-10.35, 3.17, 22.32], [-12.46, 1.42, 23.1], [-8.29, 1.63, 7.0], [-8.3, 4.46, 7.56], [-6.23, 0.84, 8.71], [-6.22, 3.65, 9.25], [-6.21, 0.91, 11.57], [-6.21, 3.7, 12.11], [-8.28, 0.08, 13.26], [-8.28, 2.88, 13.8], [-8.28, 0.15, 16.11], [-8.28, 2.95, 16.65], [-8.28, 3.93, 17.8], [-6.2, 2.13, 18.38], [-8.25, 3.98, 20.74], [-6.15, 2.15, 21.2], [-6.15, 3.15, 22.31], [-8.24, 1.48, 23.04], [-10.36, -2.98, 7.0], [-10.37, -0.15, 7.56], [-8.3, 5.44, 8.71], [-8.29, -0.96, 9.25], [-8.28, 5.51, 11.57], [-8.28, -0.9, 12.11], [-10.35, 4.68, 13.26], [-10.35, -1.73, 13.8], [-10.35, 4.75, 16.11], [-10.35, -1.66, 16.65], [-10.35, -0.68, 17.8], [-8.28, -2.47, 18.37], [-10.32, -0.6, 20.72], [-8.26, -2.47, 21.18], [-8.26, -1.45, 22.27], [-10.28, -3.16, 23.1], [-4.15, 1.63, 7.0], [-4.16, 4.46, 7.56], [-2.09, 0.84, 8.71], [-2.08, 3.65, 9.25], [-2.07, 0.91, 11.57], [-2.07, 3.7, 12.11], [-4.14, 0.08, 13.26], [-4.14, 2.88, 13.8], [-4.14, 0.15, 16.11], [-4.14, 2.95, 16.65], [-4.14, 3.93, 17.8], [-2.07, 2.14, 18.38], [-4.12, 4.01, 20.72], [-2.06, 2.14, 21.2], [-2.06, 3.15, 22.29], [-4.1, 1.41, 23.08], [-6.22, 6.23, 7.0], [-6.23, -0.15, 7.56], [-4.16, 5.44, 8.71], [-4.15, -0.96, 9.25], [-4.14, 5.51, 11.57], [-4.14, -0.9, 12.11], [-6.21, 4.68, 13.26], [-6.21, -1.73, 13.8], [-6.21, 4.75, 16.11], [-6.21, -1.66, 16.65], [-6.21, -0.68, 17.8], [-4.14, 6.74, 18.39], [-6.19, -0.62, 20.72], [-4.14, 6.77, 21.25], [-4.12, 7.79, 22.34], [-6.22, 6.08, 23.17], [-0.01, 1.63, 7.0], [-0.02, 4.46, 7.56], [-12.44, -3.76, 8.71], [-12.43, -0.96, 9.25], [-12.42, -3.7, 11.57], [-12.42, -0.9, 12.11], [-0.0, 0.08, 13.26], [-0.0, 2.88, 13.8], [-0.0, 0.15, 16.11], [-0.0, 2.95, 16.65], [-0.0, 3.93, 17.8], [-12.41, -2.47, 18.38], [-14.46, -0.63, 20.72], [-12.37, -2.44, 21.24], [-12.37, -1.42, 22.33], [-14.45, -3.12, 23.1], [-2.08, 6.23, 7.0], [-2.09, -0.15, 7.56], [-0.02, 5.44, 8.71], [-0.01, 8.25, 9.25], [-0.0, 5.51, 11.57], [-0.0, 8.31, 12.11], [-2.07, 4.68, 13.26], [-2.07, 7.48, 13.8], [-2.07, 4.75, 16.11], [-2.07, 7.55, 16.65], [-2.07, 8.53, 17.8], [-14.48, 2.13, 18.37], [-2.05, -0.62, 20.72], [-14.46, 2.14, 21.16], [-14.46, 3.14, 22.26], [-2.02, 6.07, 23.06], [-10.64, 3.92, 50.6], [-12.35, -0.4, 48.5], [-9.58, 1.6, 49.01], [-7.8, 3.92, 47.7], [-11.45, 1.71, 46.72], [-9.27, 0.39, 45.39], [-13.07, 4.05, 45.38], [-7.24, 1.73, 43.96], [-10.87, 3.75, 43.28], [-13.02, 0.44, 41.84], [-9.4, 1.4, 41.84], [-7.92, 3.75, 40.4], [-11.54, 1.74, 39.73], [-9.39, 0.44, 38.29], [-13.01, 4.08, 38.29], [-7.24, 1.73, 36.85], [-10.87, 3.75, 36.17], [-13.02, 0.44, 34.73], [-9.4, 1.4, 34.73], [-7.92, 3.75, 33.29], [-11.54, 1.74, 32.62], [-9.5, 0.4, 31.19], [-12.96, 4.06, 31.25], [-7.32, 1.72, 29.86], [-11.02, 3.92, 28.83], [-13.76, -0.46, 28.12], [-9.24, 1.62, 27.65], [-8.23, 3.95, 25.94], [-3.39, 3.92, 50.6], [-5.11, -0.4, 48.5], [-2.34, 1.6, 49.01], [-0.56, 3.92, 47.7], [-4.21, 1.71, 46.72], [-2.03, 0.39, 45.39], [-5.82, 4.05, 45.38], [-14.48, -2.87, 43.96], [-3.62, 3.75, 43.28], [-5.77, 0.44, 41.84], [-2.15, 1.4, 41.84], [-0.68, 3.75, 40.4], [-4.29, 1.74, 39.73], [-2.15, 0.44, 38.29], [-5.76, 4.08, 38.29], [-14.48, -2.87, 36.85], [-3.62, 3.75, 36.17], [-5.77, 0.44, 34.73], [-2.15, 1.4, 34.73], [-0.68, 3.75, 33.29], [-4.29, 1.74, 32.62], [-2.25, 0.4, 31.19], [-5.72, 4.06, 31.26], [-0.07, 1.72, 29.85], [-3.78, 3.93, 28.83], [-6.51, -0.47, 28.12], [-2.01, 1.62, 27.66], [-0.93, 3.92, 25.95], [-10.64, -0.68, 50.6], [-12.35, 4.21, 48.5], [-9.58, -3.0, 49.01], [-7.8, -0.68, 47.7], [-11.45, -2.89, 46.72], [-9.27, 4.99, 45.39], [-13.07, -0.55, 45.38], [-7.24, 6.34, 43.96], [-10.87, -0.86, 43.28], [-13.02, 5.04, 41.84], [-9.4, 6.0, 41.84], [-7.92, -0.85, 40.4], [-11.54, -2.86, 39.73], [-9.39, 5.05, 38.29], [-13.01, -0.52, 38.29], [-7.24, 6.34, 36.85], [-10.87, -0.86, 36.17], [-13.02, 5.04, 34.73], [-9.4, 6.0, 34.73], [-7.92, -0.85, 33.29], [-11.54, -2.86, 32.62], [-9.51, 4.99, 31.19], [-12.96, -0.54, 31.26], [-7.32, 6.32, 29.86], [-11.01, -0.66, 28.84], [-13.78, 4.11, 28.1], [-9.26, 6.22, 27.68], [-8.19, -0.7, 25.97], [-3.39, -0.68, 50.6], [-5.11, 4.21, 48.5], [-2.34, 6.2, 49.01], [-0.56, 8.52, 47.7], [-4.21, 6.31, 46.72], [-2.03, 4.99, 45.39], [-5.82, -0.55, 45.38], [-14.48, 1.73, 43.96], [-3.62, -0.86, 43.28], [-5.77, 5.04, 41.84], [-2.15, 6.0, 41.84], [-0.68, 8.36, 40.4], [-4.29, 6.34, 39.73], [-2.15, 5.05, 38.29], [-5.76, -0.52, 38.29], [-14.48, 1.73, 36.85], [-3.62, -0.86, 36.17], [-5.77, 5.04, 34.73], [-2.15, 6.0, 34.73], [-0.68, 8.36, 33.29], [-4.29, 6.34, 32.62], [-2.26, 4.99, 31.19], [-5.72, -0.54, 31.26], [-0.09, 6.32, 29.86], [-3.76, -0.67, 28.85], [-6.54, 4.14, 28.1], [-2.02, 6.21, 27.66], [-1.01, 8.52, 25.95]], "relaxed_positions_A": [[-12.43, 1.63, 7.0], [-12.44, 4.46, 7.56], [-10.37, 0.84, 8.71], [-10.36, 3.65, 9.25], [-10.35, 0.91, 11.57], [-10.35, 3.7, 12.11], [-12.42, 0.08, 13.26], [-12.42, 2.88, 13.8], [-12.42, 0.15, 16.11], [-12.42, 2.95, 16.65], [-12.42, 3.93, 17.8], [-10.35, 2.13, 18.36], [-12.4, 4.02, 20.68], [-10.36, 2.18, 21.25], [-10.36, 3.2, 22.31], [-12.46, 1.43, 23.06], [-8.29, 1.63, 7.0], [-8.3, 4.46, 7.56], [-6.23, 0.84, 8.71], [-6.22, 3.65, 9.25], [-6.21, 0.91, 11.57], [-6.21, 3.7, 12.11], [-8.28, 0.08, 13.26], [-8.28, 2.88, 13.8], [-8.28, 0.15, 16.11], [-8.28, 2.95, 16.65], [-8.28, 3.93, 17.8], [-6.21, 2.13, 18.36], [-8.26, 4.01, 20.69], [-6.16, 2.18, 21.21], [-6.17, 3.2, 22.28], [-8.24, 1.46, 22.97], [-10.36, -2.98, 7.0], [-10.37, -0.15, 7.56], [-8.3, 5.44, 8.71], [-8.29, -0.96, 9.25], [-8.28, 5.51, 11.57], [-8.28, -0.9, 12.11], [-10.35, 4.68, 13.26], [-10.35, -1.73, 13.8], [-10.35, 4.75, 16.11], [-10.35, -1.66, 16.65], [-10.35, -0.68, 17.8], [-8.28, -2.48, 18.35], [-10.34, -0.58, 20.68], [-8.27, -2.45, 21.22], [-8.27, -1.4, 22.26], [-10.3, -3.17, 23.03], [-4.15, 1.63, 7.0], [-4.16, 4.46, 7.56], [-2.09, 0.84, 8.71], [-2.08, 3.65, 9.25], [-2.07, 0.91, 11.57], [-2.07, 3.7, 12.11], [-4.14, 0.08, 13.26], [-4.14, 2.88, 13.8], [-4.14, 0.15, 16.11], [-4.14, 2.95, 16.65], [-4.14, 3.93, 17.8], [-2.07, 2.13, 18.36], [-4.12, 4.03, 20.68], [-2.07, 2.16, 21.23], [-2.06, 3.2, 22.29], [-4.12, 1.42, 23.03], [-6.22, 6.23, 7.0], [-6.23, -0.15, 7.56], [-4.16, 5.44, 8.71], [-4.15, -0.96, 9.25], [-4.14, 5.51, 11.57], [-4.14, -0.9, 12.11], [-6.21, 4.68, 13.26], [-6.21, -1.73, 13.8], [-6.21, 4.75, 16.11], [-6.21, -1.66, 16.65], [-6.21, -0.68, 17.8], [-4.14, 6.73, 18.36], [-6.19, -0.61, 20.68], [-4.14, 6.78, 21.27], [-4.13, 7.82, 22.32], [-6.24, 6.06, 23.1], [-0.01, 1.63, 7.0], [-0.02, 4.46, 7.56], [-12.44, -3.76, 8.71], [-12.43, -0.96, 9.25], [-12.42, -3.7, 11.57], [-12.42, -0.9, 12.11], [0.0, 0.08, 13.26], [0.0, 2.88, 13.8], [0.0, 0.15, 16.11], [0.0, 2.95, 16.65], [0.0, 3.93, 17.8], [-12.42, -2.47, 18.36], [-14.47, -0.61, 20.68], [-12.38, -2.43, 21.25], [-12.38, -1.39, 22.31], [-14.46, -3.13, 23.03], [-2.08, 6.23, 7.0], [-2.09, -0.15, 7.56], [-0.02, 5.44, 8.71], [-0.01, 8.25, 9.25], [0.0, 5.51, 11.57], [0.0, 8.31, 12.11], [-2.07, 4.68, 13.26], [-2.07, 7.48, 13.8], [-2.07, 4.75, 16.11], [-2.07, 7.55, 16.65], [-2.07, 8.53, 17.8], [-14.49, 2.12, 18.35], [-2.06, -0.59, 20.68], [-14.47, 2.16, 21.2], [-14.47, 3.19, 22.26], [-2.03, 6.05, 22.99], [-10.61, 3.93, 50.59], [-12.32, -0.39, 48.5], [-9.55, 1.61, 49.0], [-7.77, 3.93, 47.69], [-11.42, 1.72, 46.71], [-9.24, 0.4, 45.39], [-13.03, 4.06, 45.38], [-7.2, 1.74, 43.95], [-10.84, 3.75, 43.27], [-12.99, 0.45, 41.83], [-9.36, 1.41, 41.84], [-7.89, 3.76, 40.39], [-11.51, 1.75, 39.72], [-9.36, 0.45, 38.28], [-12.97, 4.09, 38.28], [-7.2, 1.74, 36.84], [-10.84, 3.75, 36.16], [-12.99, 0.45, 34.72], [-9.36, 1.41, 34.73], [-7.89, 3.76, 33.28], [-11.51, 1.75, 32.61], [-9.5, 0.35, 31.14], [-12.94, 4.07, 31.23], [-7.33, 1.72, 29.84], [-11.03, 3.9, 28.81], [-13.82, -0.48, 28.12], [-9.22, 1.61, 27.6], [-8.21, 3.94, 25.9], [-3.36, 3.93, 50.59], [-5.07, -0.39, 48.5], [-2.3, 1.61, 49.0], [-0.53, 3.93, 47.69], [-4.18, 1.72, 46.71], [-1.99, 0.4, 45.39], [-5.79, 4.06, 45.38], [-14.45, -2.86, 43.95], [-3.59, 3.75, 43.27], [-5.74, 0.45, 41.83], [-2.12, 1.41, 41.84], [-0.65, 3.76, 40.39], [-4.26, 1.75, 39.72], [-2.11, 0.45, 38.28], [-5.73, 4.09, 38.28], [-14.45, -2.86, 36.84], [-3.59, 3.75, 36.16], [-5.74, 0.45, 34.72], [-2.12, 1.41, 34.73], [-0.65, 3.76, 33.28], [-4.26, 1.75, 32.61], [-2.26, 0.35, 31.14], [-5.69, 4.06, 31.22], [-0.08, 1.71, 29.84], [-3.79, 3.91, 28.8], [-6.57, -0.5, 28.13], [-1.99, 1.61, 27.62], [-0.93, 3.92, 25.92], [-10.61, -0.67, 50.59], [-12.32, 4.22, 48.5], [-9.55, -2.99, 49.0], [-7.77, -0.68, 47.69], [-11.42, -2.89, 46.71], [-9.24, 5.0, 45.39], [-13.03, -0.54, 45.38], [-7.2, 6.34, 43.95], [-10.84, -0.85, 43.27], [-12.99, 5.05, 41.83], [-9.36, 6.01, 41.84], [-7.89, -0.84, 40.39], [-11.51, -2.86, 39.72], [-9.36, 5.05, 38.28], [-12.97, -0.51, 38.28], [-7.2, 6.34, 36.84], [-10.84, -0.85, 36.16], [-12.99, 5.05, 34.72], [-9.36, 6.01, 34.73], [-7.89, -0.84, 33.28], [-11.51, -2.86, 32.61], [-9.51, 4.94, 31.14], [-12.94, -0.54, 31.23], [-7.33, 6.31, 29.86], [-11.03, -0.67, 28.81], [-13.83, 4.1, 28.11], [-9.24, 6.21, 27.65], [-8.18, -0.72, 25.93], [-3.36, -0.67, 50.59], [-5.07, 4.22, 48.5], [-2.3, 6.21, 49.0], [-0.53, 8.53, 47.69], [-4.18, 6.32, 46.71], [-1.99, 5.0, 45.39], [-5.79, -0.54, 45.38], [-14.45, 1.74, 43.95], [-3.59, -0.85, 43.27], [-5.74, 5.05, 41.83], [-2.12, 6.01, 41.84], [-0.65, 8.36, 40.39], [-4.26, 6.35, 39.72], [-2.11, 5.05, 38.28], [-5.73, -0.51, 38.28], [-14.45, 1.74, 36.84], [-3.59, -0.85, 36.16], [-5.74, 5.05, 34.72], [-2.12, 6.01, 34.73], [-0.65, 8.36, 33.28], [-4.26, 6.35, 32.61], [-2.27, 4.95, 31.14], [-5.69, -0.53, 31.23], [-0.09, 6.32, 29.85], [-3.78, -0.68, 28.82], [-6.58, 4.12, 28.1], [-1.99, 6.21, 27.63], [-0.97, 8.51, 25.92]], "largest_force_eV_per_A": 0.012}, "notes_on_the_results": {"warnings": ["In r²SCAN's narrower gaps the two crystals' bands overlap, so charge that passes between them may make the offsets too small.", "The joined cell has rearranged, moving an atom of Ag in AgYTe₂ by 1.4 Å, and another search could end elsewhere."]}, "run_times": ["structure search with the learned potential PET-MAD and D3 (224 atoms): 397 s on 16 vCPUs (AMD EPYC).", "r²SCAN+rVV10 potentials and edges of a bulk crystal in our DFT code, 2 runs (4 to 8 atoms): 5 to 6 s each on 16 vCPUs (AMD EPYC).", "HSE06 band edges of a bulk crystal in our DFT code, 2 runs (4 to 8 atoms): 6 to 19 s each on 16 vCPUs (AMD EPYC).", "r²SCAN+rVV10 relaxation of a slab in our DFT code, 3 runs (112 to 224 atoms): 103 to 2,725 s each on 16 vCPUs (AMD EPYC).", "r²SCAN+rVV10 single point of a slab in our DFT code (224 atoms): 648 s on 60 vCPUs (Intel Xeon).", "r²SCAN+rVV10 single point of a slab in our DFT code, 2 runs (112 atoms): 103 to 122 s each on 16 vCPUs (AMD EPYC, Intel Xeon)."]}